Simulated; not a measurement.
{"property": "local vibrational modes of a defect", "host": "bixbyite Y₂O₃", "formula": "Y2O3", "defect": "an interstitial O paired with an interstitial O", "symbol": "O_i–O_i", "charge": "-2", "space_group_of_the_host": "Ia-3", "series": ["Local modes of an interstitial O paired with another defect, in bixbyite Y₂O₃", "Local modes of O_i–O_i in bixbyite Y₂O₃, by charge", "Local modes of O_i–O_i(-2) across hosts"], "method": "Every value is calculated by DFT, and not measured, in the plane-wave PAW program VASP 6.6.1, and is in the meta-GGA r²SCAN unless it's under another method's name. The cell has 80 sites, on the lattice of r²SCAN in our DFT code, with one mean-value k-point, a cutoff of 500 eV and the PAW files O_GW_new and Y_sv. Its charge has a uniform background, and its forces no correction for that. Each run began with a rough one in PBEsol, from neutral atoms, whose mismatch in charge can set off a BRMIX warning there. The form and spin that it starts from were the lowest at this charge in HSE06, in a search of many sites, shapes and spins in our DFT code, on an earlier build, in which this charge is stable for some Fermi levels. That leaves out states whose carrier spreads into the host's bands. Such a search misses a lower form in about 4% of cases. r²SCAN relaxed that start, and moved each light atom (O#1 and O#2) by ±0.02 Å along three axes. The other force constants began as the perfect supercell's in r²SCAN, with guessed springs for new bonds. Those that a local mode needs were then calculated, by further moves along it, until at least 95% of it lay along calculated moves. That analysis is by our own code. To compare methods, the screened hybrid HSE06 and the GGAs PBEsol and RPBE were each set to relax the defect in that cell, and to move it there along the highest of those modes, up to three (only the highest of a degenerate set), allowing for a small change in their shape. All keep that one lattice. Each method's own would change its values. There is no dispersion term, spin–orbit coupling, temperature or zero-point expansion of the lattice.", "lab_check": "For modes of heavier atoms, r²SCAN passed a check against 45 measured lines in semiconductors, with none in an oxide. It found no mode for one. Its harmonic values of the rest were 2.0% off on average and 9% at worst, and its changes between defects in one host were 8% off, with the right sign in 269 of the 270 that were over 3%. HSE06 was about 2% off, and PBEsol and RPBE 3 to 4% too low. Over both H and heavier atoms, 45 isotope shifts were 4.6% off. Most of the measured lines were read in abstracts, reviews and tables, and no mode in a gap of the host's bands was among them.", "known_error": "In 95 defects in oxides, nitrides and other crystals with wide gaps, a cell of about twice this size changed local modes by 0.5% on average and 2.6% at most, but for one that relaxed otherwise. A 2×2×2 k-mesh changed those of about 120 defects by 0.2% on average and 3% at most. Harder PAW files at 950 eV changed 115 defects' modes by 0.5% on average and 7% at most. Moving every atom changed three defects' by at most 0.2%. A mode near a band's edge can count as local in one cell and not in another, and one can be missed if it's weakly localised, above all in a gap, or if it lies mostly on a displaced neighbour. Under 1,000 cm⁻¹ HSE06's values, which come from its forces, are now and then rough. ", "definitions": "A local mode here lies outside the perfect crystal's phonon bands (over 1% above their top, or in a gap and 2.5% clear of them), and has at least 30% of its kinetic energy on the light atoms and their neighbours. The defect's other atoms may have modes of their own, which are given apart, and only where they were calculated and lie over 2% above the bands. The point group is that of the atoms within about 3 Å of the defect, to 0.05 Å. Modes that it makes degenerate are given as one, at their mean, since the cell's shape and its k-points can split them, and can lower the point group too. Wavenumbers are harmonic unless they're called anharmonic, and are for each element's commonest isotope. Whether a mode shows in infrared absorption or Raman scattering isn't calculated. A light atom's force constants and own wavenumbers are with every other atom held, along its three principal axes, and aren't lines of a spectrum. Its quartiles are those of the wavenumbers among which its kinetic energy along that axis is shared once all atoms move. Inside the host's bands these are rough, since they rest mostly on the perfect crystal's force constants, and are no sharp lines. A small v is a vacancy.", "structure_in_r²SCAN": {"shape": "One O lies between the sites, with 4 Y at 2.16 to 2.23 Å and 6 O at 2.59 to 2.69 Å. One O lies 0.94 Å from a 4-fold site of O, with 1 O at 1.48 Å and 3 Y at 2.21 to 2.42 Å. Those two atoms are 5.61 Å apart. Of the host's other atoms, these have drawn apart: Y–O from 2.28 to 3.05 Å.", "point_group": "C1", "atoms_Å": {"O#1": "0.000 0.000 0.000", "O#2": "-2.823 3.209 -3.631", "O#3": "-0.931 0.187 -1.140", "Y#4": "-1.398 1.943 -2.612", "Y#5": "-1.726 4.626 -4.911", "Y#6": "-1.660 -1.413 0.345", "Y#7": "1.194 1.853 0.271", "Y#8": "-4.083 1.886 -4.898", "Y#9": "-4.117 4.252 -2.151", "Y#10": "0.984 -0.914 -2.010", "O#11": "-3.322 5.754 -3.606", "O#12": "-2.831 2.685 -1.050", "O#13": "-5.465 3.252 -3.634", "O#14": "-0.218 3.167 -4.134", "O#15": "-2.680 3.110 -6.281", "O#16": "-2.847 0.523 -3.534"}, "largest_force_left_eV/Å": 0.007}, "electrons_in_r²SCAN": {"net_spin_μB": 0, "least_gap_within_one_spin_at_the_k_point_eV": 4.49, "energies_of_other_net_spins_above_it_unrelaxed_eV": {"2 μB": 3.96}}, "top_of_the_host's_phonon_bands_in_r²SCAN": "619 cm⁻¹, from the force constants of a perfect cell of 160 sites. Those lack the long-range field of the longest longitudinal optical waves, which may lie higher, or in a gap. Without that field a gap among the optical bands can also close, and a mode in it then isn't listed.", "local_modes": [{"r²SCAN_wavenumber_cm⁻¹": 900, "degeneracy": 1, "lies": "45% above the host's phonon bands", "motion": "It mainly stretches O#3–O#1.", "shares_of_its_kinetic_energy": {"O#3": 0.53, "O#1": 0.46}, "moves_for_a_longest_of_1": {"O#1": "0.64 0.00 0.68", "O#3": "-0.57 0.23 -0.79"}, "changes_of_bonds_with_those_moves": {"O#1–O#3": 1.92, "O#1–Y#6": 0.39, "O#1–Y#7": -0.44, "O#1–Y#10": 0.32}, "direction_of_O#1's_move": "2° from a ⟨110⟩ direction", "isotopes_in_r²SCAN": [{"change": "¹⁸O in place of ¹⁶O at O#1 and O#2", "wavenumber_cm⁻¹": 877, "shift_cm⁻¹": -23.3}, {"change": "¹⁸O in place of ¹⁶O at O#3", "wavenumber_cm⁻¹": 873, "shift_cm⁻¹": -26.8}], "by_method_cm⁻¹": {"r²SCAN": 900, "HSE06": 983, "PBEsol": 891, "RPBE": 863}, "methods'_range_as_%_of_their_mean": 13.2}, {"r²SCAN_wavenumber_cm⁻¹": 646, "degeneracy": 1, "lies": "4% above the host's phonon bands, but so near them that the longest longitudinal optical waves, which the cell lacks, may reach it", "shares_of_its_kinetic_energy": {"O#11": 0.3, "O#2": 0.23, "O#13": 0.09, "O#12": 0.09, "O#16": 0.05}, "moves_for_a_longest_of_1": {"O#1": "0.00 0.02 -0.05", "O#2": "0.55 -0.67 0.07", "O#3": "0.03 0.05 -0.02", "Y#4": "-0.07 0.03 0.00", "Y#9": "-0.02 -0.01 0.06", "O#11": "-0.05 0.86 -0.51", "O#12": "0.37 -0.08 -0.38", "O#13": "-0.45 -0.04 -0.32", "O#14": "-0.06 -0.10 0.06", "O#15": "0.01 -0.02 -0.06", "O#16": "0.22 0.35 0.03"}, "changes_of_bonds_with_those_moves": {"O#2–Y#4": -0.86, "O#2–Y#5": 0.19, "O#2–Y#9": 0.63, "O#2–O#11": 1.61, "O#2–O#12": -0.56, "O#2–O#13": 1.02, "O#2–O#14": -0.61, "O#2–O#16": -1.01}, "direction_of_O#2's_move": "7° from a ⟨110⟩ direction", "isotopes_in_r²SCAN": [{"change": "¹⁸O in place of ¹⁶O at O#1 and O#2", "wavenumber_cm⁻¹": 640, "shift_cm⁻¹": -5.3}, {"change": "¹⁸O in place of ¹⁶O at O#11", "wavenumber_cm⁻¹": 637, "shift_cm⁻¹": -8.9}], "by_method_cm⁻¹": {"r²SCAN": 646, "HSE06": 642, "PBEsol": 622, "RPBE": 635}, "methods'_range_as_%_of_their_mean": 3.7}, {"r²SCAN_wavenumber_cm⁻¹": 642, "degeneracy": 1, "lies": "4% above the host's phonon bands, but so near them that the longest longitudinal optical waves, which the cell lacks, may reach it", "shares_of_its_kinetic_energy": {"O#14": 0.21, "O#2": 0.15, "O#15": 0.09, "O#12": 0.06, "O#11": 0.06, "O#16": 0.04}, "moves_for_a_longest_of_1": {"O#1": "-0.09 -0.14 0.06", "O#2": "0.21 0.42 -0.69", "O#3": "-0.06 -0.03 -0.03", "Y#4": "0.06 -0.02 0.01", "Y#5": "0.02 -0.09 0.03", "O#11": "0.03 0.32 -0.42", "O#12": "-0.25 -0.05 0.48", "O#13": "-0.19 0.01 -0.13", "O#14": "-0.76 0.65 -0.05", "O#15": "-0.05 0.42 0.47", "O#16": "-0.30 -0.32 0.00"}, "changes_of_bonds_with_those_moves": {"O#1–Y#6": -0.21, "O#1–Y#7": 0.16, "O#2–Y#4": 0.49, "O#2–Y#5": -0.84, "O#2–Y#9": 0.4, "O#2–O#12": 1.25, "O#2–O#13": 0.39, "O#2–O#14": -1.08, "O#2–O#15": -1.18, "O#2–O#16": 0.76}, "isotopes_in_r²SCAN": [{"change": "¹⁸O in place of ¹⁶O at O#1 and O#2", "wavenumber_cm⁻¹": 637, "shift_cm⁻¹": -4.6}, {"change": "¹⁸O in place of ¹⁶O at O#14", "wavenumber_cm⁻¹": 638, "shift_cm⁻¹": -4.2}], "by_method_cm⁻¹": {"r²SCAN": 642, "HSE06": 639, "PBEsol": 617, "RPBE": 632}, "methods'_range_as_%_of_their_mean": 3.8}, {"r²SCAN_wavenumber_cm⁻¹": 628, "degeneracy": 1, "lies": "2% above the host's phonon bands, but so near them that the longest longitudinal optical waves, which the cell lacks, may reach it", "motion": "It's mostly a motion of other atoms, with under a tenth of its kinetic energy on O#1 and O#2.", "shares_of_its_kinetic_energy": {"O#14": 0.2, "O#12": 0.18, "O#11": 0.1, "O#16": 0.07, "O#2": 0.07, "O#13": 0.02}, "moves_for_a_longest_of_1": {"O#1": "0.16 0.17 0.04", "O#2": "-0.44 -0.01 -0.39", "O#3": "0.00 -0.09 0.08", "Y#8": "0.05 0.04 0.04", "O#11": "-0.24 0.48 -0.45", "O#12": "-0.51 -0.20 0.79", "O#13": "-0.20 -0.06 -0.28", "O#14": "0.82 -0.49 -0.28", "O#15": "-0.09 -0.19 -0.14", "O#16": "-0.37 -0.47 -0.14"}, "changes_of_bonds_with_those_moves": {"O#1–Y#6": 0.23, "O#1–Y#7": -0.26, "O#2–Y#4": 0.48, "O#2–Y#8": -0.55, "O#2–O#11": 0.45, "O#2–O#12": 1.2, "O#2–O#13": -0.24, "O#2–O#14": 1.23, "O#2–O#15": -0.23, "O#2–O#16": 0.46}, "isotopes_in_r²SCAN": [{"change": "¹⁸O in place of ¹⁶O at O#1 and O#2", "wavenumber_cm⁻¹": 626, "shift_cm⁻¹": -2.1}]}], "light_atoms_in_r²SCAN": [{"atom": "O#1", "neighbours_Å": {"O#3": 1.484, "Y#6": 2.207, "Y#7": 2.221, "Y#10": 2.417}, "principal_axes": [{"axis": "-0.77 -0.29 -0.57", "force_constant_eV/Å²": 26.4, "own_wavenumber_cm⁻¹": 670, "quartiles_cm⁻¹": [420, 610, 900]}, {"axis": "-0.19 -0.75 0.63", "force_constant_eV/Å²": 15.2, "own_wavenumber_cm⁻¹": 509, "quartiles_cm⁻¹": [310, 550, 610]}, {"axis": "-0.61 0.59 0.52", "force_constant_eV/Å²": 4.6, "own_wavenumber_cm⁻¹": 280, "quartiles_cm⁻¹": [240, 270, 290]}]}, {"atom": "O#2", "neighbours_Å": {"Y#4": 2.161, "Y#5": 2.203, "Y#8": 2.224, "Y#9": 2.225, "O#11": 2.594, "O#12": 2.634, "O#13": 2.642, "O#14": 2.654, "O#15": 2.656, "O#16": 2.687}, "principal_axes": [{"axis": "-0.49 0.76 -0.42", "force_constant_eV/Å²": 16.5, "own_wavenumber_cm⁻¹": 530, "quartiles_cm⁻¹": [430, 540, 640]}, {"axis": "-0.73 -0.10 0.67", "force_constant_eV/Å²": 15.0, "own_wavenumber_cm⁻¹": 505, "quartiles_cm⁻¹": [380, 490, 610]}, {"axis": "-0.48 -0.64 -0.61", "force_constant_eV/Å²": 11.9, "own_wavenumber_cm⁻¹": 450, "quartiles_cm⁻¹": [330, 440, 550]}]}], "bonds_by_method_Å": {"O#1–O#3": {"r²SCAN": 1.484, "HSE06": 1.452, "PBEsol": 1.476, "RPBE": 1.496}, "mean from O#2 to Y#4, Y#5, Y#8 and Y#9": {"r²SCAN": 2.203, "HSE06": 2.197, "PBEsol": 2.199, "RPBE": 2.206}}, "host_crystal": {"primitive_cell_Å": ["5.3045 5.3045 5.3045", "5.3045 -5.3045 -5.3045", "-5.3045 5.3045 -5.3045"], "supercell_matrices": {"80 sites": [[1, 0, 1], [0, 1, 1], [-1, -1, 0]]}}, "run_times": ["r²SCAN relaxation, force constants and local modes, in VASP, in the small cell (82 atoms): 6,055 s on 16 vCPUs (AMD EPYC).", "HSE06 relaxation and displacements, in VASP, in the small cell (82 atoms): 5,658 s on 32 vCPUs (AMD EPYC).", "PBEsol relaxation and displacements, in VASP, in the small cell (82 atoms): 847 s on 16 vCPUs (AMD EPYC).", "RPBE relaxation and displacements, in VASP, in the small cell (82 atoms): 791 s on 16 vCPUs (Intel Xeon).", "r²SCAN single point at another spin, in VASP, in the small cell (82 atoms): 202 s on 16 vCPUs (AMD EPYC)."]}